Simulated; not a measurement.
{"formula": "Zr6NiSi2", "space_group": "P-62m", "property": "Bader charges", "method": {"name": "r²SCAN, with Bader's analysis of the density", "program": "our DFT code", "known_error": "In our tests on over 100 crystals, our DFT code's and VASP's mean charges of an element differed by 0.01 e in the median, and by about 0.3 e at most, in perchlorates, where our DFT code's match a calculation with all the electrons."}, "notes": ["A Bader charge is not an oxidation state: in a salt it's usually smaller, and in an alloy it also counts how the atoms share the space.", "Our own script averages the atoms' charges, and gives any maximum of the density on a bond between two like atoms of a non-metal or metalloid to those atoms.", "Electrons between the atoms, as in an electride, count as an atom's unless the density has a maximum there."], "structure": {"cell": {"a": 7.493, "c": 3.577}, "sites": [["Zr", "3f", 0.4129, 0, 0], ["Zr", "3g", 0.7476, 0, 0.5], ["Ni", "1a", 0, 0, 0], ["Si", "2d", "1/3", "2/3", 0.5]], "relaxed_in": "r²SCAN", "starting_structure": "a guess, made by putting other elements into a known structure and scaling its cell"}, "values": {"mean_charges_e": {"Zr": 1.01, "Ni": -2.07, "Si": -1.99}, "mean_basin_volumes_Å3": {"Zr": 17.1, "Ni": 21.0, "Si": 25.1}}, "ground_state": {"method": "r²SCAN", "program": "our DFT code", "energy_above_hull_meV_per_atom": 63, "magnetic_order": "none"}, "run_times": {"this_property": ["Our DFT code, r²SCAN single point with Bader charges (9 atoms, 686 k-points): 39 s on 4 vCPUs (AMD EPYC)."]}}